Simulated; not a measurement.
{"formula": "LaCoAsN", "space_group": "P4/nmm", "property": "magnetic ground state among collinear orders", "method": {"name": "r²SCAN", "program": "dft", "known_error": "On metals of V to Ni other than oxides and halides in our tests, it told rightly whether a magnet has a net moment or is an antiferromagnet in 82 of 96, made strong magnets' net moments 14% too large on average, and gave moments to 13 of 22 that have no magnetic order. Its competing phases and elements may have used one too. Put on one zero, their energies agreed within 0.13 meV per atom in nine of ten, but about one magnetic run in fifty ended in another state."}, "notes": ["The moments are spins alone, and a site's is that within a sphere whose radius is about 0.4 of its atom's shortest bond.", "The polarisation is averaged over about 0.1 eV.", "Moments that are too large can reverse the polarisation's sign, as they do in iron.", "In our tests r²SCAN made most magnetic metals' net moments too large, a few by over half. A weak moment can be several times too large, and even a large one may not be real."], "caution": "Some of these results are doubtful; see the notes after them.", "structure": {"origin_choice": 2, "cell": {"a": 3.882, "c": 8.372}, "sites": [["La", "2c", 0.25, 0.25, 0.3384], ["Co", "2a", 0.75, 0.25, 0], ["As", "2c", 0.25, 0.25, 0.8564], ["N", "2c", 0.25, 0.25, 0.6277]], "relaxed_in": "r²SCAN", "starting_structure": "a guess, made by putting other elements into another crystal's structure, and relaxing or resizing it with learned potentials"}, "values": {"magnetic_order": "ferromagnetic", "kind_of_order_is_decided_in_this_method": false, "net_moment_μB_per_formula_unit": 0.59, "magnetisation_T": 0.11, "site_moments_μB": {"Co": 0.65}, "spin_polarisation_at_fermi_level_percent": 18, "list_of_orders": [{"order": "parallel spins", "energy_meV_per_magnetic_atom": 0}, {"order": "spins opposed in none of the Co–Co pairs at 2.75 Å and all at 8.37 Å", "energy_meV_per_magnetic_atom": 1.0}, {"order": "spins opposed in half of the Co–Co pairs at 2.75 Å and none at 8.37 Å", "energy_meV_per_magnetic_atom": 17.2}, {"order": "spins opposed in half of the Co–Co pairs at 2.75 Å and all at 8.37 Å", "energy_meV_per_magnetic_atom": 18.0}, {"order": "spins opposed in all of the Co–Co pairs at 2.75 Å and none at 8.37 Å", "energy_meV_per_magnetic_atom": 69}]}, "ground_state": {"method": "r²SCAN", "program": "dft", "energy_above_hull_meV_per_atom": 0}, "notes_on_the_results": {"notes": ["By their coarse meshes of k-points, the list's energies can be several meV off.", "The magnetic order is undecided, since the lowest states are too close to rank with confidence. The values are for one of them.", "This is the lowest state found from 12 collinear starts. The list's distances and energies, per Co, are from rougher runs with fewer k-points, on the structure relaxed from parallel spins. The list leaves out further states, from +18.2 up."]}}